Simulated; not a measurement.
{"formula": "Na4SnSi2Se6", "space_group": "C2", "property": "orbital make-up of the electronic states", "method": {"name": "r²SCAN, with Löwdin's projections of the states", "program": "our DFT code", "known_error": "In our tests on 61 crystals, our DFT code and VASP agreed within 0.05 eV on a centre and 1 point on a share nine times in ten, but another choice of orbitals often changes a share by 10 to 60% of itself, and typically moves a centre by 0.1 eV, or by 0.3 for an early metal's d and 0.7 for a metal's p."}, "notes": ["Our DFT code projects the states on free atoms' orbitals, made orthogonal by Löwdin's method, and our own script averages over energy, so counts and shares are approximate.", "A shell's centre is the mean energy of the middle 80% of its filled states, over all its element's atoms, and its marks are the means around their 10% and 90% points. Its count includes its share of the bonds, so a formally empty shell has one too.", "Energies are from the valence-band top, and states are counted down to −17 eV. A shell may have gaps between its marks, so its centre is a mean and needn't be a level. Weight in a distant band can pull a mark far out, and the centre too.", "The shares of the highest filled and the lowest empty state are means over any states that are degenerate with them. Those within 0.3 eV can differ, since a flatter band nearby can outweigh that state.", "The rest of the states lies in shells that aren't named, such as most elements' outer s, or in no orbital, as between the atoms. Most metals' empty p shells aren't projected on, so their neighbours' counts and shares take in part of that weight.", "These states are calculated without spin–orbit coupling, which would split Se 4p and Sn 5p.", "The remaining notes are on the crystal's structure and ground state.", "The gap in r²SCAN is typically 20 to 30% too narrow, by our tests.", "With spin–orbit coupling a gap in r²SCAN is usually too narrow, so it needn't be nearer the real one than the gap without."], "structure": {"cell": {"a": 7.045, "b": 12.192, "c": 7.917, "beta": 107.39}, "sites": [["Na", "2a", 0, 0, 0], ["Na", "2a", 0, 0.3246, 0], ["Na", "2a", 0, 0.6518, 0], ["Na", "2b", 0, 0.4917, 0.5], ["Sn", "2b", 0, 0.1609, 0.5], ["Si", "4c", 0.0502, 0.8256, 0.6541], ["Se", "4c", 0.228, 0.8243, 0.255], ["Se", "4c", 0.237, 0.671, 0.7446], ["Se", "4c", 0.2351, 0.9803, 0.7472]], "relaxed_in": "r²SCAN", "starting_structure": "a guess, made by putting other elements into another crystal's structure, and relaxing or resizing it with learned potentials"}, "values": {"filled_shells": {"Sn 5s": {"electrons_per_atom": 1.9, "centre_eV": -5.42, "lower_mark_eV": -7.6, "upper_mark_eV": -0.3}, "Sn 5p": {"electrons_per_atom": 1.6, "centre_eV": null, "lower_mark_eV": null, "upper_mark_eV": -1.9}, "Si 3p": {"electrons_per_atom": 2.4, "centre_eV": null, "lower_mark_eV": null, "upper_mark_eV": -2.3}, "Se 4p": {"electrons_per_atom": 4.8, "centre_eV": -2.5, "lower_mark_eV": -5.1, "upper_mark_eV": -1.0}}, "shares_within_0.3_eV_of_the_valence_band_top_percent": {"Se 4p": 72, "Sn 5s": 19, "Si 3p": 1, "the rest": 7}, "shares_within_0.3_eV_of_the_conduction_band_bottom_percent": {"Sn 5p": 37, "Se 4p": 20, "Si 3p": 10, "the rest": 33}, "shares_of_the_highest_filled_state_percent": {"Se 4p": 74, "Sn 5s": 17, "Si 3p": 1, "the rest": 7}, "shares_of_the_lowest_empty_state_percent": {"Sn 5p": 40, "Se 4p": 18, "Si 3p": 9, "the rest": 33}}, "ground_state": {"method": "r²SCAN", "program": "our DFT code", "energy_above_hull_meV_per_atom": 0, "magnetic_order": "none"}, "notes_on_the_results": {"notes": ["Part of Sn 5p lies far down, among the s bands, which pull its lower mark down to −10.9 eV, and can pull its centre too, which comes out at −3.61 eV, so neither is given as a value.", "Part of Si 3p lies far down, among the s bands, which pull its lower mark down to −12.9 eV, and can pull its centre too, which comes out at −5.64 eV, so neither is given as a value."]}, "run_times": {"this_property": ["Our DFT code, r²SCAN single point with density of states (13 atoms, 100 k-points, 800-point k-mesh for the density of states): 73 s on 16 vCPUs (AMD EPYC)."]}}